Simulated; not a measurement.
{"material": "amorphous As₁₆Si₇Se₇₇", "family": "chalcogenide glasses", "design": {"Ge": 0, "As": 16, "Sb": 0, "Si": 7, "Ga": 0, "chalcogens": {"Se": 100}}, "nominal_atomic_percent": {"As": 16, "Si": 7, "Se": 77.0}, "method": "One small cell of this glass, which a learned potential quenched from the melt. r²SCAN-D3 in the DFT code relaxed the atoms without spin, in a cell whose volume the potential had set, and HSE06 was run on the result. A gap lies between a cell's highest filled and lowest empty levels at Γ. The gap without tail states leaves about four orbitals per hundred atoms out of each band. The formation energy is from the elements' crystals, with no correction. The quench is many orders of magnitude faster than any real melt's, and the glass has no hydrogen or pores, so a deposited film may be denser or lighter. This composition may crystallise or unmix when it is really melted. In tests r²SCAN-D3 lowered the potential's resting cells by 20 to 75 meV/atom, so the potential's structures are approximate.", "check_against_measurements": "None of these values has been checked against measurements.", "atoms_in_the_cell": {"As": 12, "Se": 60, "Si": 6}, "shows_crystalline_order": false, "formation_energy_ev_per_atom": -0.089, "r2scan_gap_ev": 1.173, "r2scan_gap_without_tail_states_ev": 1.87, "hse06_gap_ev": 1.807, "hse06_gap_without_tail_states_ev": 2.478, "relaxation": {"converged": true, "steps": 25, "energy_change_ev": -2.544, "largest_force_left_ev_per_angstrom": 0.056}, "structure_from_the_learned_potential": {"cubic_cell_side_angstrom": 13.462, "positions_angstrom": {"As": [[8.163, 2.016, 7.829], [10.074, 0.786, 10.461], [0.259, 10.168, 6.044], [8.766, 4.279, 13.089], [9.102, 11.09, 8.423], [0.294, 4.128, 2.598], [6.32, 9.341, 11.05], [1.97, 0.768, 8.058], [10.418, 2.965, 2.222], [11.145, 11.79, 1.12], [8.194, 7.678, 4.317], [7.462, 12.107, 1.393]], "Se": [[4.639, 8.72, 9.415], [1.049, 6.384, 7.424], [5.6, 1.334, 10.75], [13.037, 13.312, 1.455], [9.479, 13.139, 2.247], [12.409, 9.584, 7.979], [2.038, 12.978, 10.141], [2.397, 10.831, 1.21], [9.769, 12.033, 6.3], [1.715, 7.802, 12.642], [2.871, 5.064, 0.684], [13.145, 7.386, 3.974], [6.194, 6.402, 3.864], [1.053, 12.003, 2.755], [8.174, 8.886, 2.22], [9.844, 5.233, 1.581], [11.519, 10.259, 2.946], [3.338, 8.393, 4.748], [5.171, 11.373, 11.633], [1.226, 6.446, 9.805], [6.858, 12.019, 8.334], [2.601, 3.772, 12.185], [1.045, 2.118, 12.913], [11.992, 3.268, 4.012], [11.611, 13.209, 7.16], [4.899, 8.164, 3.006], [1.229, 5.655, 4.248], [10.454, 8.509, 1.798], [2.231, 10.429, 7.403], [8.536, 6.208, 11.618], [13.363, 12.604, 5.723], [8.778, 2.762, 10.055], [1.948, 2.453, 3.173], [6.201, 3.378, 7.584], [13.138, 10.69, 11.728], [8.488, 8.876, 7.618], [1.772, 9.723, 11.275], [2.829, 2.875, 8.911], [4.872, 5.304, 10.624], [5.103, 0.446, 2.924], [6.437, 4.468, 0.364], [5.651, 6.687, 8.859], [3.784, 10.536, 5.65], [13.206, 12.543, 10.282], [9.755, 3.511, 6.769], [6.237, 0.682, 0.871], [12.287, 5.109, 12.356], [4.213, 0.126, 7.315], [12.85, 3.065, 9.562], [5.563, 8.086, 12.987], [8.427, 2.447, 3.559], [7.291, 9.475, 5.692], [11.389, 6.897, 5.485], [8.571, 12.748, 11.688], [11.068, 6.374, 9.042], [8.395, 4.273, 5.026], [3.804, 3.393, 2.092], [6.259, 11.924, 3.51], [1.405, 8.698, 1.356], [11.082, 1.444, 12.557]], "Si": [[12.743, 5.276, 10.138], [12.659, 2.917, 11.834], [4.861, 1.87, 8.639], [6.611, 12.736, 10.493], [6.346, 6.088, 12.221], [12.431, 7.348, 7.476]]}}, "structure_relaxed_by_dft": {"cubic_cell_side_angstrom": 13.462, "positions_angstrom": {"As": [[8.501, 2.259, 7.783], [10.02, 0.788, 10.383], [13.282, 10.376, 5.977], [8.918, 4.316, 13.413], [9.219, 11.244, 8.183], [0.402, 3.954, 2.696], [6.272, 9.347, 10.886], [2.073, 1.332, 7.62], [10.684, 2.578, 2.321], [11.103, 11.59, 1.075], [7.927, 7.61, 4.87], [7.276, 12.077, 1.342]], "Se": [[4.484, 8.509, 9.535], [1.045, 6.254, 7.534], [5.345, 1.244, 10.335], [12.863, 13.104, 1.826], [9.415, 12.802, 2.279], [12.51, 9.544, 8.122], [2.124, 13.408, 9.566], [2.332, 10.696, 1.403], [9.674, 11.388, 5.818], [0.169, 8.472, 12.84], [2.956, 4.788, 0.662], [13.21, 7.274, 4.083], [6.048, 6.19, 4.3], [0.966, 11.807, 2.995], [7.808, 9.207, 3.071], [10.352, 4.922, 1.797], [11.536, 9.796, 2.636], [3.047, 8.334, 4.447], [5.15, 11.402, 11.405], [1.355, 6.416, 9.874], [6.999, 12.233, 8.051], [2.754, 3.401, 12.249], [1.082, 1.835, 12.837], [12.24, 2.918, 4.124], [10.881, 13.357, 5.67], [4.663, 7.56, 2.995], [1.278, 5.515, 4.313], [9.692, 8.593, 1.825], [2.066, 10.432, 6.916], [8.928, 6.342, 12.089], [13.126, 12.746, 6.319], [8.91, 2.866, 10.078], [2.04, 2.297, 3.222], [6.49, 3.51, 7.398], [0.207, 11.908, 11.886], [8.592, 8.914, 8.077], [1.313, 9.838, 11.396], [3.128, 3.352, 8.5], [5.427, 5.167, 10.956], [5.135, 0.699, 2.995], [6.675, 4.836, 0.805], [5.668, 6.541, 9.046], [3.469, 10.639, 5.073], [13.314, 12.646, 9.719], [9.953, 3.92, 6.821], [6.136, 0.687, 0.827], [12.436, 4.932, 12.372], [4.202, 0.536, 6.709], [12.961, 3.046, 9.471], [5.81, 8.316, 13.053], [8.713, 2.257, 3.715], [6.776, 8.815, 6.602], [11.443, 6.799, 5.582], [8.413, 12.8, 11.584], [11.182, 6.452, 9.231], [8.739, 4.283, 4.855], [3.933, 3.501, 2.366], [6.18, 12.041, 3.491], [1.636, 8.5, 1.303], [11.1, 1.349, 12.469]], "Si": [[12.888, 5.248, 10.166], [12.78, 2.753, 11.737], [4.967, 2.071, 8.212], [6.568, 12.777, 10.228], [6.676, 6.28, 12.523], [12.471, 7.328, 7.558]]}}, "run_times": ["a learned potential's quench at 0.5 K/ps in LAMMPS, 4 melts to a run, 4 runs (400 atoms): 6,930 to 7,084 s each on 4 vCPUs (AMD EPYC).", "a learned potential's quench of 6 small cells in LAMMPS (79 atoms): 259 s on 4 vCPUs (AMD EPYC).", "r²SCAN-D3 relaxation, 6 runs (78 to 82 atoms): 309 to 1,074 s each on 16 vCPUs (AMD EPYC, Intel Xeon).", "r²SCAN-D3 single point, 6 runs (78 to 82 atoms): 10 to 20 s each on 16 vCPUs (AMD EPYC, Intel Xeon).", "HSE06 single point, 6 runs (78 to 82 atoms): 30 to 69 s each on 16 vCPUs (AMD EPYC, Intel Xeon)."]}